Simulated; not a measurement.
{"formula": "Fr2NaGdI6", "space_group": "Fm-3m", "property": "magnetocrystalline anisotropy and orbital moments", "method": {"name": "r²SCAN with spin–orbit coupling, by second variation with a local stand-in for r²SCAN's exchange–correlation kernel in the spins' response", "program": "dft", "known_error": "We haven't tested its orbital moments against measurements."}, "notes": ["These values belong to the calculated collinear order, which may well not be the real one, and another order would have others.", "The crystal and its order are cubic, so to second order in the coupling no direction is favoured. The fourth-order constant that is left isn't calculated.", "Orbital moments are means over a site's atoms, within atomic spheres, in second variation, and positive where parallel to the atom's spin.", "The finest k-mesh has 27 points, with 242 empty bands and a smearing of 0.05 eV.", "The remaining notes are on the crystal's structure and ground state.", "Nearly all the compounds of Fr from which the hull is built are copies of like elements' compounds, so a missing competing phase is likelier than usual.", "The gap of a halide in r²SCAN+rVV10 is typically 25 to 35% too narrow, by our tests.", "With spin–orbit coupling a gap in r²SCAN+rVV10 is usually too narrow, so it needn't be nearer the real one than the gap without.", "r²SCAN+rVV10 can choose the wrong magnetic order, or give one to a crystal that really has none."], "caution": "The crystal's structure or ground state is in some doubt; see the notes after the results.", "values": {"anisotropy_constant_MJ_per_m3": null, "spin_magnetisation_T": 0.18, "orbital_moments_μB": {"spins along a": {"Gd": 0.023}}}, "structure": {"cell": {"a": 12.179}, "sites": [["Fr", "8c", 0.25, 0.25, 0.25], ["Na", "4a", 0, 0, 0], ["Gd", "4b", 0.5, 0.5, 0.5], ["I", "24e", 0.252, 0, 0]], "relaxed_in": "r²SCAN+rVV10", "starting_structure": "a guess, made by putting other elements into another crystal's structure, with its cell estimated from like compounds, by learned potentials and a fit to DFT's volumes"}, "ground_state": {"method": "r²SCAN+rVV10", "program": "dft", "energy_above_hull_meV_per_atom": 2, "magnetic_order": "ferromagnetic", "kind_of_order_is_decided_in_this_method": false}, "notes_on_the_results": {"notes": ["Spin–orbit coupling is added to the collinear state by second variation. In r²SCAN the spin moments within atomic spheres are Gd 7.00 μB. Without spin–orbit coupling, and on a rough k-mesh, the gap is about 2.6 eV.", "The remaining notes are on the crystal's structure and ground state.", "The magnetic order is undecided, since the lowest states are too close to rank with confidence. The spins lie 8.6 Å or more apart and hardly couple, so they would be paramagnetic at all but the lowest temperatures."]}, "run_times": {"this_property": ["r²SCAN single point with force-theorem magnetic anisotropy (10 atoms, 3×3×3 k-mesh, spin-polarised): 88 s on 4 vCPUs (Intel Xeon)."]}}